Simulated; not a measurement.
{"formula": "Sc3Ir2Zn", "space_group": "Cmmm", "property": "Bader charges", "method": {"name": "r²SCAN, with Bader's analysis of the density", "program": "our DFT code", "known_error": "In our tests on over 100 crystals, our DFT code's and VASP's mean charges of an element differed by 0.01 e in the median, and by about 0.3 e at most, in perchlorates, where our DFT code's match a calculation with all the electrons."}, "notes": ["A Bader charge is not an oxidation state: in a salt it's usually smaller, and in an alloy it also counts how the atoms share the space.", "Our own script averages the atoms' charges, and gives any maximum of the density on a bond between two like atoms of a non-metal or metalloid to those atoms.", "Electrons between the atoms, as in an electride, count as an atom's unless the density has a maximum there.", "The values leave out spin–orbit coupling."], "structure": {"cell": {"a": 4.626, "b": 13.883, "c": 3.188}, "sites": [["Sc", "2a", 0, 0, 0], ["Sc", "4i", 0, 0.3295, 0], ["Ir", "4j", 0, 0.1652, 0.5], ["Zn", "2c", 0.5, 0, 0.5]], "relaxed_in": "r²SCAN", "starting_structure": "a guess, made by putting other elements into another crystal's structure, and relaxing or resizing it with learned potentials"}, "values": {"mean_charges_e": {"Sc": 1.58, "Ir": -1.93, "Zn": -0.88}, "mean_basin_volumes_Å3": {"Sc": 10.2, "Ir": 26.0, "Zn": 19.8}}, "ground_state": {"method": "r²SCAN", "program": "our DFT code", "energy_above_hull_meV_per_atom": 11, "magnetic_order": "none"}, "run_times": {"this_property": ["Our DFT code, r²SCAN single point with Bader charges (6 atoms, 864 k-points): 25 s on 4 vCPUs (AMD EPYC)."]}}